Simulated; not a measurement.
{"formula": "Sr7Al10", "space_group": "R-3m", "property": "Bader charges", "method": {"name": "r²SCAN, with Bader's analysis of the density", "program": "our DFT code", "known_error": "In our tests on over 100 crystals, our DFT code's and VASP's mean charges of an element differed by 0.01 e in the median, and by about 0.3 e at most, in perchlorates, where our DFT code's match a calculation with all the electrons."}, "notes": ["Sites are numbered by element in the order of the structure's list, and are given only where an element's atoms differ by 0.05 e or more.", "A Bader charge is not an oxidation state: in a salt it's usually smaller, and in an alloy it also counts how the atoms share the space.", "Our own script averages the atoms' charges, and gives any maximum of the density on a bond between two like atoms of a non-metal or metalloid to those atoms.", "Electrons between the atoms, as in an electride, count as an atom's unless the density has a maximum there."], "values": {"mean_charges_e": {"Sr": 1.21, "Al": -0.85}, "charges_of_unlike_sites_e": {"Sr1": 1.3, "Sr2": 1.2, "Sr3": 1.23, "Sr4": 1.17, "Al1": -1.53, "Al2": -1.07, "Al3": -0.55}, "mean_basin_volumes_Å3": {"Sr": 22.7, "Al": 31.0}}, "structure": {"cell": {"a": 5.84, "c": 47.694}, "sites": [["Sr", "3a", 0, 0, 0], ["Sr", "6c", 0, 0, 0.1417], ["Sr", "6c", 0, 0, 0.3711], ["Sr", "6c", 0, 0, 0.4472], ["Al", "6c", 0, 0, 0.2128], ["Al", "6c", 0, 0, 0.3013], ["Al", "18h", 0.1615, 0.8385, 0.9242]], "relaxed_in": "r²SCAN", "starting_structure": "a guess, made by putting other elements into another crystal's structure, and relaxing or resizing it with learned potentials"}, "ground_state": {"method": "r²SCAN", "program": "our DFT code", "energy_above_hull_meV_per_atom": 0, "magnetic_order": "none"}, "run_times": {"this_property": ["Our DFT code, r²SCAN single point with Bader charges (17 atoms, 242 k-points): 15 s on 16 vCPUs (AMD EPYC)."]}}